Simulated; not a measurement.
{"formula": "Sc6MoSb2", "space_group": "P-62m", "property": "magnetic ground state among collinear orders", "method": {"name": "r²SCAN", "program": "dft", "known_error": "On metals with no moment on V to Ni or in an f shell in our tests, it told rightly whether a magnet has a net moment or is an antiferromagnet in 4 of 7, gave moments to 7 of 18 that have no magnetic order, and made weak magnets' moments several times too large. Its competing phases and elements may have used one too. Put on one zero, their energies agreed within 0.13 meV per atom in nine of ten, but about one magnetic run in fifty ended in another state."}, "notes": ["The values leave out spin–orbit coupling."], "values": {"magnetic_order": "none", "kind_of_order_is_decided_in_this_method": true, "net_moment_μB_per_formula_unit": 0.0}, "structure": {"cell": {"a": 7.618, "c": 4.084}, "sites": [["Sc", "3f", 0.398, 0, 0], ["Sc", "3g", 0.7629, 0, 0.5], ["Mo", "1a", 0, 0, 0], ["Sb", "2d", "1/3", "2/3", 0.5]], "relaxed_in": "r²SCAN", "starting_structure": "a guess, made by putting other elements into another crystal's structure, and relaxing or resizing it with learned potentials"}, "ground_state": {"method": "r²SCAN", "program": "dft", "energy_above_hull_meV_per_atom": 0}, "notes_on_the_results": {"notes": ["No lower state came from starting with parallel or opposed spins. The first, coarse run had moments, which died in the relaxation."]}}